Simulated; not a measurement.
{"property": "nucleation of a metal on a surface: a small cluster, flat against heaped", "metal": "Sb", "atoms": 2, "substrate": "bare β-Si₃N₄(0001)", "series": ["Sb clusters on bare β-Si₃N₄(0001), by the number of atoms", "Clusters of 2 atoms on bare β-Si₃N₄(0001), by the metal", "Clusters of 2 Sb atoms, by the substrate"], "slab": "The slab was cut from the bulk crystal, with five atomic planes. Its lowest layers are held at the bulk's places, and their cut bonds are capped with H. Its top was annealed with the learned potential PET-MAD-S 1.6, and r²SCAN+rVV10 then chose among several forms. Its cell has 123 atoms. This is the cleaved face, whose threefold Si and twofold N atoms have states in the gap. The crystal's own narrow channels run straight through the slab, to its held back. So a structure in which the slab's atoms have moved far can count some of that gain as binding.", "method": "Plane-wave PAW DFT, with a dipole correction, a 2×2 k-mesh and 0.03 eV of Gaussian smearing, from which the energies are extrapolated to none. r²SCAN+rVV10 (cutoff 510 eV) chose the structures. PBEsol (510 eV) and rev-vdW-DF2 (510 eV) relaxed those again wherever they give a value, with no wider search. All are on r²SCAN+rVV10's lattice. HSE06+D3(BJ) (510 eV) gives single points on r²SCAN+rVV10's structures. In the DFT code each final energy had a search for lower electronic states with collinear spins, which doesn't try every magnetic order. There is no spin–orbit, zero-point or thermal term, and no vibrations were calculated. The free atom is in each method's lowest state, which needn't be the real atom's.", "search": "The learned potentials PET-MAD-S v1.6.0 and PET-OMat-S v1.0.0 (with D3) and a third one relaxed 350 random, grown and altered starts, and any that split or came within 4.3 Å of its periodic image was dropped. r²SCAN+rVV10 at 450 eV on a 1×1 k-mesh shifted off Γ began to relax 9 of their low structures, and went on with 3, of which 2 had the full settings. A potential also chose some of the relaxations' steps, but every structure here ends on DFT's own forces (at most 0.06 eV/Å, or 0.08 in the other relaxed methods).", "definitions": "A cluster is heaped if an atom sits on top of others, or stands over 1.2 Å above one and clearly further from the slab, so an upright one counts. Any other is called flat, and can be tilted, puckered or even three-dimensional. Either may be a saddle. One under which a bond of the slab has parted counts apart, as reacted. Reactions, alloying and defects weren't searched for. But for their difference, the energies are of the lower of flat and heaped, and a positive binding is a gain.", "known_errors": "This method missed our own marks against measurements. In r²SCAN+rVV10, dimers' binding on metals had a median error of 47% (0.09 eV; always guessing the measured median gives 34%), too strong in 6 of 14, with the right sign in 10 of 11 changes over 0.1 eV. Lone atoms' binding, nearly all on metals, had a median error of 26% (0.53 eV; always guessing the measured median gives 15%), too strong in 21 of 26, with the right sign in 48 of 62 changes over 0.1 eV. Whether the flat cluster of six is the lower gave the observed wetting in 50 of 59 pairs, and wrongly said 'wets' in 9 and 'does not wet' in 0, while guessing that metals alone are wetted gets 50. No nitride, silica or passivated face was among these. A search of twice the effort from another seed, on 25 random pairs of this sort, ended over 0.1 eV lower for 8 of 129 structures and as much higher for 1 (by at most 1.2 eV, or 11% of that one's binding against free atoms). It found 6 forms that the first hadn't, and missed 3. With a denser mesh (and a metal one layer thicker) or a wider sheet, the binding per atom of 12 clusters of four against free atoms moved by at most 0.09 eV (2%). Heaped less flat moved by at most 0.11 eV (10% of its mean size), but for one case whose new search missed the lowest heap, by 2.0 eV.", "energies_eV": {"heaped less flat, for the whole cluster (positive if flat is lower)": {"r²SCAN+rVV10": 3.24, "PBEsol": 3.17, "rev-vdW-DF2": 3.11, "HSE06+D3(BJ)": 3.5}, "binding per atom, against lone adatoms": {"r²SCAN+rVV10": 0.69, "PBEsol": 0.69, "rev-vdW-DF2": 0.73, "HSE06+D3(BJ)": 0.76}, "binding of the last atom, against a lone adatom": {"r²SCAN+rVV10": 1.37, "PBEsol": 1.38, "rev-vdW-DF2": 1.47, "HSE06+D3(BJ)": 1.52}, "binding per atom, against free atoms": {"r²SCAN+rVV10": 3.76, "PBEsol": 4.0, "rev-vdW-DF2": 3.87, "HSE06+D3(BJ)": 4.0}}, "agreement_on_the_sign": {"heaped less flat, for the whole cluster (positive if flat is lower)": "all 4 methods agree", "binding per atom, against lone adatoms": "all 4 methods agree"}, "structures_in_r²SCAN+rVV10": {"surface_cell_ang": [[13.16, 0.0], [-6.58, 11.4]], "flat": {"shape": "a line", "raised_atoms": 0, "distances_between_neighbours_ang": [2.97], "each_atom's_nearest_in_the_slab_ang": ["N 2.17", "N 2.11"], "heights_over_the_clean_slab's_highest_atom_but_H_ang": [1.52, 1.43], "largest_move_of_a_slab_atom_but_H_ang": 0.36, "bader_charge_e": 0.91, "atoms'_Hirshfeld_moments_muB": [0.0, 0.0], "moment_of_the_cell_muB": 0.0, "highest_filled_and_lowest_empty_level_on_the_mesh_from_the_vacuum_eV": [-5.25, -3.74], "binding_within_the_cluster_lifted_off_and_frozen_eV": 2.0, "binding_of_that_frozen_cluster_to_the_slab_eV": 5.52, "distance_to_its_periodic_image_ang": 10.5, "atoms_from_its_middle_ang": ["Sb -1.20 -0.87 0.04", "Sb 1.20 0.87 -0.04"], "nearest_slab_atoms_ang": ["N 1.62 -0.29 -1.76", "N -2.45 -0.53 -1.70", "Si 0.54 -1.61 -1.71", "Si 0.69 2.84 -1.69", "Si 2.08 0.57 -3.17", "Si -2.09 -1.48 -3.15", "Si -3.32 0.85 -1.95", "N 1.36 2.14 -3.18"]}, "heaped": {"shape": "a line", "raised_atoms": 1, "distances_between_neighbours_ang": [2.5], "each_atom's_nearest_in_the_slab_ang": ["N 4.00", "N 2.27"], "heights_over_the_clean_slab's_highest_atom_but_H_ang": [3.69, 1.5], "largest_move_of_a_slab_atom_but_H_ang": 0.27, "bader_charge_e": 0.21, "atoms'_Hirshfeld_moments_muB": [0.0, 0.0], "moment_of_the_cell_muB": 0.0, "highest_filled_and_lowest_empty_level_on_the_mesh_from_the_vacuum_eV": [-5.31, -3.8], "binding_within_the_cluster_lifted_off_and_frozen_eV": 2.82, "binding_of_that_frozen_cluster_to_the_slab_eV": 1.46, "distance_to_its_periodic_image_ang": 12.2, "atoms_from_its_middle_ang": ["Sb 0.39 0.46 1.09", "Sb -0.39 -0.46 -1.09"], "nearest_slab_atoms_ang": ["N 0.93 0.12 -2.85", "Si -1.40 -2.13 -2.87", "Si -0.03 0.17 -4.30", "N -1.06 -1.20 -4.31"]}}, "states_in_HSE06+D3(BJ)": {"flat": {"moment_of_the_cell_muB": 0.0, "highest_filled_and_lowest_empty_level_on_the_mesh_from_the_vacuum_eV": [-5.59, -3.43]}, "heaped": {"moment_of_the_cell_muB": 0.0, "highest_filled_and_lowest_empty_level_on_the_mesh_from_the_vacuum_eV": [-5.55, -3.52]}, "clean slab": {"band_edges_from_the_vacuum_on_a_3x3_mesh_through_Gamma_eV": [-6.75, -3.02]}, "D3's_part_of_heaped_less_flat_which_can_jump_with_coordination_eV": 0.3}, "lone_adatom": {"binding_against_the_free_atom_eV": {"r²SCAN+rVV10": 3.07, "PBEsol": 3.31, "rev-vdW-DF2": 3.13, "HSE06+D3(BJ)": 3.24}, "in_r²SCAN+rVV10": {"each_atom's_nearest_in_the_slab_ang": ["N 2.10, N 2.37"], "heights_over_the_clean_slab's_highest_atom_but_H_ang": [1.03], "largest_move_of_a_slab_atom_but_H_ang": 0.41, "bader_charge_e": 0.9, "atoms'_Hirshfeld_moments_muB": [0.0], "moment_of_the_cell_muB": 1.0, "highest_filled_and_lowest_empty_level_on_the_mesh_from_the_vacuum_eV": [-5.34, -3.35]}}, "free_atom's_unpaired_electrons": {"r²SCAN+rVV10": 3.0, "PBEsol": 3.0, "rev-vdW-DF2": 3.0, "HSE06+D3(BJ)": 3.0}, "clean_slab_in_r²SCAN+rVV10": {"band_edges_from_the_vacuum_on_a_3x3_mesh_through_Gamma_eV": [-6.19, -3.34]}, "run_times": ["relaxations with a learned potential, and not DFT, 6 runs (124 to 125 atoms): 1 to 12 s each on one shared H100.", "search for a cluster's structures on the learned potential PET-MAD-S v1.6.0, 2 runs (124 to 125 atoms): 465 to 555 s each on 8 vCPUs (AMD EPYC, Intel Xeon).", "search for a cluster's structures on the learned potential PET-OMat-S v1.0.0, 2 runs (124 to 125 atoms): 286 to 395 s each on 8 vCPUs (AMD EPYC, Intel Xeon).", "r²SCAN+rVV10 points of a first look at a cluster, in the DFT code, 8 runs (124 to 125 atoms): 11 to 15 s each on one H100.", "r²SCAN+rVV10 points of a first look at a cluster (first steps chosen on PET-MAD-S v1.6.0, corrected to them), in the DFT code, 4 runs (124 to 125 atoms): 26 to 40 s each on one H100.", "r²SCAN+rVV10 points of a first look at a cluster (first steps chosen on PET-OMat-S v1.0.0, corrected to them), in the DFT code, 5 runs (124 to 125 atoms): 18 to 25 s each on one H100.", "r²SCAN+rVV10 points that relax a cluster (first steps chosen on PET-OMat-S v1.0.0, corrected to them), in the DFT code, 2 runs (125 atoms): 19 to 54 s each on one H100.", "r²SCAN+rVV10 points that relax a cluster, with the search for lower states (first steps chosen on PET-MAD-S v1.6.0, corrected to them), in the DFT code, 2 runs (124 to 125 atoms): 40 to 44 s each on one H100.", "r²SCAN+rVV10 points that relax a cluster, with the search for lower states (first steps chosen on PET-OMat-S v1.0.0, corrected to them), in the DFT code (125 atoms): 26 s on one H100.", "PBEsol points that relax a cluster, with the search for lower states (first steps chosen on PET-MAD-S v1.6.0, corrected to them), in the DFT code, 2 runs (124 to 125 atoms): 23 to 32 s each on one H100.", "rev-vdW-DF2 points that relax a cluster, with the search for lower states (first steps chosen on PET-MAD-S v1.6.0, corrected to them), in the DFT code, 2 runs (124 to 125 atoms): 28 to 30 s each on one H100.", "HSE06+D3(BJ) single point of a cluster on its slab, with the search for lower states, in the DFT code, 3 runs (124 to 125 atoms): 34 to 43 s each on one H100.", "r²SCAN+rVV10 single points of a cluster lifted off its slab, with the search for lower states, in the DFT code, 2 runs (2 atoms): 10 to 22 s each on one H100.", "PBEsol points that relax a cluster, with the search for lower states (first steps chosen on PET-OMat-S v1.0.0, corrected to them), in the DFT code (125 atoms): 27 s on one H100.", "rev-vdW-DF2 points that relax a cluster, with the search for lower states (first steps chosen on PET-OMat-S v1.0.0, corrected to them), in the DFT code (125 atoms): 25 s on one H100.", "r²SCAN+rVV10 relaxation of a clean slab (123 atoms): 102 s on 16 vCPUs (AMD EPYC).", "test of whether clusters break a slab's bonds, on the learned potential PET-MAD-S v1.6.0 (127 atoms): 265 s on 4 vCPUs (Intel Xeon).", "test of whether clusters break a slab's bonds, on the learned potential PET-OMat-S v1.0.0 (127 atoms): 161 s on 4 vCPUs (Intel Xeon).", "drawing of a cluster's random starts, 14 runs (124 to 129 atoms): 2 to 5 s each on 4 vCPUs (AMD EPYC, Intel Xeon).", "r²SCAN+rVV10 points that relax a cluster (first steps chosen on PET-MAD-S v1.6.0, corrected to them), in the DFT code, 2 runs (124 atoms): 28 to 34 s each on one H100.", "r²SCAN+rVV10 points that relax a cluster, in the DFT code, 2 runs (124 atoms): 9 to 13 s each on one H100.", "r²SCAN+rVV10 points that relax a cluster, with the search for lower states, in the DFT code (124 atoms): 21 s on one H100.", "PBEsol relaxation of a clean slab, 2 runs (123 atoms): 16 to 69 s each on 16 vCPUs (AMD EPYC).", "rev-vdW-DF2 relaxation of a clean slab, 2 runs (123 atoms): 26 to 96 s each on 16 vCPUs (AMD EPYC).", "r²SCAN+rVV10 single point of a clean slab, with the search for lower states, in the DFT code (123 atoms): 106 s on 16 vCPUs (AMD EPYC).", "r²SCAN+rVV10 states of a free atom in the DFT code (1 atoms): 122 s on 8 vCPUs (AMD EPYC).", "r²SCAN+rVV10 single point of a clean slab, for its band edges, in the DFT code (123 atoms): 8 s on one H200.", "PBEsol single point of a clean slab, with the search for lower states, in the DFT code (123 atoms): 71 s on 16 vCPUs (AMD EPYC).", "PBEsol states of a free atom in the DFT code (1 atoms): 46 s on 8 vCPUs (Intel Xeon).", "rev-vdW-DF2 single point of a clean slab, with the search for lower states, in the DFT code (123 atoms): 98 s on 16 vCPUs (AMD EPYC).", "rev-vdW-DF2 states of a free atom in the DFT code (1 atoms): 109 s on 8 vCPUs (Intel Xeon).", "HSE06+D3(BJ) single point of a clean slab, with the search for lower states, in the DFT code (123 atoms): 38 s on one H100.", "HSE06+D3(BJ) states of a free atom in the DFT code (1 atoms): 38 s on 8 vCPUs (Intel Xeon).", "HSE06+D3(BJ) single point of a clean slab, for its band edges, in the DFT code (123 atoms): 11 s on one H100."]}